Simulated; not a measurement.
{"material": "R-3c Ga₂O₃(10-11) on R-3m KLaTe₂(10-14)", "family": "junctions of semiconductors and insulators", "design": {"substrate": "KLaTe2", "film": "Ga2O3 R-3c", "fit": 1}, "method": "One abrupt interface between two stoichiometric slabs in vacuum, at 0 K, with the film strained to the substrate. Indices are on the axes of each space group's standard setting. Each crystal was relaxed beforehand in r²SCAN+rVV10 in VASP. The learned potential PET-MAD ranked its faces and endings, and with D3 chose the arrangement, and but for magnetic metals and some other magnets set the film's thinning and inner displacements and each slab's far face, which DFT holds as they are. r²SCAN+rVV10 in our DFT code (PAW, 480 eV, dipole correction) relaxed up to 6 Å on each side of the interface, and the same atoms of each slab alone, for up to three pairs of endings. The values are those of the pair with the highest work of separation less the cost of its two cuts, which is the potential's less what the bare slabs gain in DFT. Band edges are those of the unstrained bulk crystals in HSE06, plus any spin–orbit shift from r²SCAN in VASP, lined up by the atoms' potentials in each slab's middle, and followed to the interface along any field there.", "check_against_measurements": {"summary": "The valence offsets were compared with published measurements on 103 pairs, whatever face was measured, and the conduction offsets on 40, many of them derived from measured gaps. They were 0.91 and 0.93 eV off (root mean square). Half of the valence offsets were within 0.38 eV, but 19 missed by over 1 eV, and the worst by 3.9 eV. Sorted afterwards, those with a face that is said to be made neutral by a partly filled plane, or with a warning of a field, did no better than predicting no change, and those with a gap of over 6 eV were about 1.2 eV off. The work and the dipole are unchecked. About a fifth of the library was added after this comparison: most of its magnets, ordered alloys and semimetals, every crystal of over 24 atoms, and those with Pr, Nd or a noble gas.", "properties": {"valence offset": {"bar": "missed, with a mean error in a change of 0.92 eV, against a bar of 0.35 and 1.76 for predicting no change", "least_change_taken_as_resolved": "0.95 eV"}, "conduction offset": {"bar": "missed, with a mean error in a change of 0.70 eV, against a bar of 0.35 and 1.42 for predicting no change", "least_change_taken_as_resolved": "0.95 eV"}}}, "known_limit": "Our DFT code often warns that a k-mesh, which is shifted off Γ, lacks the crystal's symmetry. For 107 bulk crystals with that warning, the HSE06 gaps were within 0.1 eV of VASP's. Its effect on the slabs is untested.", "warnings": ["Nothing tests how far the two crystals would react in time, or whether this interface could be grown. Other faces, endings or oxygen contents can give very different values."], "substrate": {"formula": "KLaTe2", "space_group": "R-3m", "lattice_lengths_A": [4.692, 4.692, 24.261], "face": "(10-14)", "cells_in_the_ending": 1, "outer_planes_before_relaxing": "KLaTe₂, KLaTe₂ at 3.5 Å", "on_the_relaxed_bare_face": "each element's outermost atom lies at a depth of 0.0 Å for Te, 0.1 Å for K and 0.4 Å for La", "hse06_gap_eV": 1.96, "r2scan_rvv10_gap_without_spin_orbit_coupling_eV": 1.93, "spin_orbit_coupling_included": true, "bare_ionisation_energy_eV": 4.82, "bare_electron_affinity_eV": 2.86}, "film": {"formula": "Ga2O3", "space_group": "R-3c", "lattice_lengths_A": [4.985, 4.985, 13.421], "face": "(10-11)", "cells_in_the_ending": 1, "outer_planes_before_relaxing": "O, Ga at 0.4 Å, O at 0.8 Å, Ga at 1.2 Å", "on_the_relaxed_bare_face": "each element's outermost atom lies at a depth of 0.0 Å for O and 0.8 Å for Ga", "note": "The lattice lengths are the unstrained crystal's, and the bare levels the strained film's.", "hse06_gap_eV": 4.63, "r2scan_rvv10_gap_without_spin_orbit_coupling_eV": 3.53, "spin_orbit_coupling_included": true, "bare_ionisation_energy_eV": 9.12, "bare_electron_affinity_eV": 4.48}, "fit": "4 cells of Ga₂O₃(10-11) on 2 of KLaTe₂(10-14), with [10-1-2] along [1-210], in 91.3 Å² and 228 atoms; the film is strained by −0.2% and −2.4% in the plane and +1.2% along its normal", "values": {"valence_offset_eV": -3.08, "conduction_offset_eV": -0.41, "work_of_separation_J_per_m2": 0.83, "shortest_distance_across_A": 2.32, "interface_dipole_eV": 1.21, "alignment": "staggered (type II), with the lower conduction edge in Ga₂O₃ and the higher valence edge in KLaTe₂"}, "standard_errors": {}, "definitions": {"valence_offset_eV": "The film's valence edge less the substrate's.", "conduction_offset_eV": "The film's conduction edge less the substrate's.", "work_of_separation_J_per_m2": "The energy to part the interface into two relaxed slabs, with the film still strained.", "shortest_distance_across_A": "The shortest distance between an atom of the substrate and one of the film.", "interface_dipole_eV": "How far joining raises the film's levels against the substrate's, from where a common vacuum level puts them."}, "search": ["the learned potential PET-MAD, with D3's dispersion, relaxed 32 placings, and has a work of separation of 0.89 J/m² for this one", "KLaTe₂ ends, before relaxing and in one cell of its face, in KLaTe₂, KLaTe₂ at 3.5 Å", "Ga₂O₃ ends, before relaxing and in one cell of its face, in O, Ga at 0.4 Å, O at 0.8 Å, Ga at 1.2 Å"], "other_endings": [], "bonding": "shortest distance across 2.32 Å (O–La, the film's atom first); contacts within 1.17 times their covalent radii and 0.7 Å of both atoms' shortest: O–La 2.2 per nm² at 2.32–2.36 Å, O–K 2.2 per nm² at 2.63–2.70 Å, Ga–Te 2.2 per nm² at 2.65 Å", "structure": {"cell_A": [[9.383, 0.0, 0.0], [0.0, 9.734, 0.0], [0.0, 0.0, 51.2]], "symbols": "Te K La Te Te K La Te Te K La Te Te K La Te Te K La Te Te K La Te Te K La Te Te K La Te Te K La Te Te K La Te Te K La Te Te K La Te O Ga O Ga O O Ga O Ga O O Ga O Ga O O Ga O Ga O O Ga O Ga O O Ga O Ga O O Ga O Ga O O Ga O Ga O O Ga O Ga O O Ga O Ga O O Ga O Ga O O Ga O Ga O O Ga O Ga O O Ga O Ga O O Ga O Ga O O Ga O Ga O O Ga O Ga O O Ga O Ga O O Ga O Ga O O Ga O Ga O O Ga O Ga O O Ga O Ga O O Ga O Ga O O Ga O Ga O O Ga O Ga O O Ga O Ga O O Ga O Ga O O Ga O Ga O O Ga O Ga O O Ga O Ga O O Ga O Ga O O Ga O Ga O O Ga O Ga O O Ga O Ga O O Ga O Ga O O Ga O Ga O", "substrate_atoms": 48, "positions_from_the_learned_potential_A": [[0.0, 1.09, 6.69], [2.35, 8.15, 6.84], [2.35, 3.17, 7.07], [4.69, 5.43, 7.0], [2.35, 3.32, 10.19], [4.69, 0.67, 10.21], [4.69, 5.57, 10.22], [2.34, 7.78, 10.36], [0.0, 5.58, 13.47], [2.35, 2.95, 13.6], [2.35, 7.82, 13.6], [4.69, 0.32, 13.74], [2.35, 7.85, 16.84], [4.69, 5.21, 16.98], [4.69, 0.34, 16.98], [2.35, 2.58, 17.11], [9.37, 0.4, 20.19], [2.32, 7.47, 20.35], [2.38, 2.64, 20.37], [4.7, 4.9, 20.57], [2.44, 2.52, 23.47], [9.3, 0.06, 23.81], [0.02, 4.6, 23.74], [2.17, 6.93, 23.78], [4.7, 1.09, 6.69], [7.04, 8.15, 6.84], [7.04, 3.17, 7.07], [9.38, 5.43, 7.0], [7.04, 3.32, 10.19], [9.38, 0.67, 10.21], [0.0, 5.57, 10.22], [7.03, 7.78, 10.36], [4.69, 5.58, 13.47], [7.04, 2.95, 13.6], [7.04, 7.82, 13.6], [9.38, 0.32, 13.74], [7.04, 7.85, 16.84], [9.38, 5.21, 16.98], [9.38, 0.34, 16.98], [7.04, 2.58, 17.11], [4.71, 0.38, 20.19], [7.05, 7.49, 20.42], [7.01, 2.67, 20.34], [9.38, 4.83, 20.47], [6.98, 2.69, 23.51], [4.76, 0.11, 23.85], [4.73, 4.97, 23.97], [7.13, 7.23, 24.02], [8.89, 8.73, 44.51], [8.28, 0.49, 43.76], [6.92, 6.58, 43.64], [5.34, 0.73, 43.28], [5.08, 8.66, 42.95], [7.54, 9.4, 42.18], [6.7, 7.75, 42.04], [5.34, 1.48, 41.49], [8.69, 0.43, 40.93], [7.96, 7.02, 40.7], [5.73, 8.5, 40.24], [5.01, 0.46, 39.86], [8.35, 9.2, 39.36], [6.99, 7.75, 38.98], [6.25, 1.18, 38.59], [8.75, 7.0, 38.15], [8.0, 0.43, 37.76], [6.66, 8.69, 37.33], [5.31, 0.44, 36.91], [4.56, 2.13, 36.51], [7.06, 1.18, 36.07], [6.31, 7.75, 35.68], [4.97, 9.22, 35.25], [8.31, 0.45, 34.82], [7.57, 8.48, 34.43], [5.37, 2.13, 33.99], [4.63, 0.43, 33.6], [7.98, 6.26, 33.17], [6.63, 7.74, 32.74], [5.88, 9.44, 32.35], [8.38, 8.48, 31.91], [7.65, 0.46, 31.53], [6.3, 6.78, 31.12], [4.95, 0.43, 30.7], [8.86, 6.09, 30.19], [6.65, 9.4, 29.81], [5.94, 7.68, 29.5], [4.6, 1.38, 29.06], [7.86, 0.45, 28.51], [6.94, 6.85, 28.12], [4.85, 8.55, 27.47], [9.12, 8.14, 27.23], [7.56, 9.08, 26.94], [6.22, 7.56, 26.52], [5.7, 1.36, 26.01], [8.89, 3.86, 44.51], [8.28, 5.35, 43.76], [6.92, 1.72, 43.64], [5.34, 5.6, 43.28], [5.08, 3.79, 42.95], [7.54, 4.53, 42.18], [6.7, 2.88, 42.04], [5.34, 6.35, 41.49], [8.69, 5.3, 40.93], [7.96, 2.15, 40.7], [5.73, 3.63, 40.24], [5.01, 5.33, 39.86], [8.35, 4.34, 39.36], [6.99, 2.89, 38.98], [6.25, 6.05, 38.59], [8.75, 2.13, 38.15], [8.0, 5.3, 37.76], [6.66, 3.83, 37.33], [5.31, 5.3, 36.91], [4.56, 7.0, 36.51], [7.06, 6.05, 36.07], [6.31, 2.88, 35.68], [4.97, 4.36, 35.25], [8.31, 5.32, 34.82], [7.57, 3.62, 34.43], [5.37, 7.0, 33.99], [4.63, 5.3, 33.6], [7.98, 1.39, 33.17], [6.63, 2.87, 32.74], [5.88, 4.57, 32.35], [8.38, 3.61, 31.91], [7.66, 5.33, 31.5], [6.3, 1.9, 31.12], [4.95, 5.3, 30.71], [8.89, 1.24, 30.24], [6.72, 4.57, 29.81], [5.93, 2.88, 29.54], [4.55, 6.3, 29.11], [7.94, 5.33, 28.48], [7.11, 2.1, 28.32], [4.98, 3.62, 27.74], [0.05, 3.33, 27.16], [7.76, 4.17, 26.8], [6.42, 2.87, 26.73], [5.18, 5.83, 26.03], [4.2, 1.43, 44.51], [3.59, 2.92, 43.76], [2.23, 9.02, 43.64], [0.64, 3.16, 43.28], [0.39, 1.36, 42.95], [2.85, 2.1, 42.18], [2.01, 0.45, 42.04], [0.65, 3.92, 41.49], [4.0, 2.87, 40.93], [3.27, 9.45, 40.7], [1.04, 1.2, 40.24], [0.32, 2.89, 39.86], [3.66, 1.9, 39.36], [2.3, 0.45, 38.98], [1.56, 3.62, 38.59], [4.05, 9.43, 38.15], [3.31, 2.86, 37.76], [1.96, 1.39, 37.33], [0.62, 2.87, 36.91], [9.25, 4.57, 36.51], [2.37, 3.61, 36.07], [1.62, 0.45, 35.68], [0.27, 1.92, 35.25], [3.62, 2.89, 34.82], [2.88, 1.18, 34.43], [0.68, 4.57, 33.99], [9.32, 2.86, 33.6], [3.28, 8.69, 33.17], [1.94, 0.44, 32.74], [1.19, 2.13, 32.35], [3.69, 1.18, 31.91], [2.95, 2.88, 31.54], [1.58, 9.19, 31.15], [0.25, 2.93, 30.65], [4.18, 8.49, 30.24], [1.96, 2.15, 29.81], [1.22, 0.44, 29.63], [0.0, 3.99, 28.94], [3.27, 2.76, 28.53], [2.37, 9.46, 28.35], [0.2, 1.53, 27.37], [4.65, 0.65, 27.31], [3.09, 1.71, 26.86], [1.67, 0.55, 26.79], [0.96, 4.28, 25.85], [4.2, 6.29, 44.51], [3.59, 7.79, 43.76], [2.23, 4.15, 43.64], [0.64, 8.03, 43.28], [0.39, 6.22, 42.95], [2.85, 6.96, 42.18], [2.01, 5.32, 42.04], [0.65, 8.79, 41.49], [4.0, 7.73, 40.93], [3.27, 4.59, 40.7], [1.04, 6.07, 40.24], [0.32, 7.76, 39.86], [3.66, 6.77, 39.36], [2.3, 5.32, 38.98], [1.56, 8.48, 38.59], [4.05, 4.57, 38.15], [3.31, 7.73, 37.76], [1.96, 6.26, 37.33], [0.62, 7.74, 36.91], [9.25, 9.44, 36.51], [2.37, 8.48, 36.07], [1.62, 5.31, 35.68], [0.27, 6.79, 35.25], [3.62, 7.75, 34.82], [2.88, 6.05, 34.43], [0.68, 9.43, 33.99], [9.32, 7.73, 33.6], [3.28, 3.83, 33.17], [1.94, 5.3, 32.74], [1.19, 7.0, 32.35], [3.69, 6.05, 31.91], [2.94, 7.74, 31.54], [1.6, 4.36, 31.09], [0.23, 7.72, 30.66], [4.21, 3.6, 30.3], [1.94, 7.01, 29.81], [1.39, 5.28, 29.44], [9.26, 8.83, 29.01], [3.23, 7.83, 28.58], [2.54, 4.44, 28.19], [0.08, 6.35, 27.42], [4.17, 5.33, 27.54], [2.9, 6.73, 27.1], [1.49, 6.06, 26.21], [0.94, 8.83, 26.02]], "relaxed_positions_A": [[0.0, 1.09, 6.69], [2.35, 8.15, 6.84], [2.35, 3.17, 7.07], [4.69, 5.43, 7.0], [2.35, 3.32, 10.19], [4.69, 0.67, 10.21], [4.69, 5.57, 10.22], [2.34, 7.78, 10.36], [0.0, 5.58, 13.47], [2.35, 2.95, 13.6], [2.35, 7.82, 13.6], [4.69, 0.32, 13.74], [2.35, 7.85, 16.84], [4.69, 5.21, 16.98], [4.69, 0.34, 16.98], [2.35, 2.58, 17.11], [9.37, 0.41, 20.22], [2.32, 7.48, 20.33], [2.38, 2.62, 20.34], [4.71, 4.91, 20.6], [2.45, 2.5, 23.5], [9.32, 0.04, 23.78], [0.04, 4.59, 23.72], [2.18, 6.94, 23.79], [4.7, 1.09, 6.69], [7.04, 8.15, 6.84], [7.04, 3.17, 7.07], [9.38, 5.43, 7.0], [7.04, 3.32, 10.19], [9.38, 0.67, 10.21], [0.0, 5.57, 10.22], [7.03, 7.78, 10.36], [4.69, 5.58, 13.47], [7.04, 2.95, 13.6], [7.04, 7.82, 13.6], [9.38, 0.32, 13.74], [7.04, 7.85, 16.84], [9.38, 5.21, 16.98], [9.38, 0.34, 16.98], [7.04, 2.58, 17.11], [4.71, 0.37, 20.22], [7.05, 7.5, 20.39], [7.02, 2.64, 20.32], [9.38, 4.84, 20.47], [6.99, 2.68, 23.58], [4.77, 0.09, 23.82], [4.74, 4.95, 23.94], [7.14, 7.22, 24.04], [8.89, 8.73, 44.5], [8.28, 0.49, 43.75], [6.92, 6.59, 43.63], [5.33, 0.73, 43.27], [5.08, 8.66, 42.95], [7.54, 9.4, 42.17], [6.7, 7.75, 42.03], [5.34, 1.49, 41.49], [8.68, 0.44, 40.92], [7.96, 7.02, 40.69], [5.73, 8.5, 40.23], [5.01, 0.46, 39.85], [8.34, 9.2, 39.35], [6.99, 7.76, 38.98], [6.25, 1.19, 38.58], [8.74, 7.0, 38.15], [8.0, 0.43, 37.75], [6.65, 8.7, 37.33], [5.31, 0.44, 36.9], [4.56, 2.14, 36.5], [7.05, 1.18, 36.07], [6.31, 7.75, 35.67], [4.96, 9.23, 35.25], [8.31, 0.46, 34.82], [7.57, 8.49, 34.42], [5.37, 2.13, 33.99], [4.63, 0.43, 33.59], [7.97, 6.26, 33.17], [6.63, 7.74, 32.74], [5.88, 9.44, 32.34], [8.37, 8.48, 31.91], [7.65, 0.46, 31.5], [6.29, 6.79, 31.11], [4.95, 0.42, 30.69], [8.85, 6.09, 30.19], [6.66, 9.4, 29.82], [5.93, 7.68, 29.47], [4.6, 1.37, 29.06], [7.84, 0.44, 28.48], [6.94, 6.84, 28.12], [4.87, 8.52, 27.52], [9.11, 8.12, 27.24], [7.56, 9.06, 26.96], [6.21, 7.51, 26.5], [5.69, 1.33, 26.03], [8.89, 3.86, 44.5], [8.28, 5.36, 43.75], [6.92, 1.72, 43.63], [5.33, 5.6, 43.27], [5.08, 3.79, 42.95], [7.54, 4.53, 42.17], [6.7, 2.88, 42.03], [5.34, 6.35, 41.49], [8.68, 5.3, 40.92], [7.96, 2.16, 40.69], [5.73, 3.63, 40.23], [5.01, 5.33, 39.85], [8.34, 4.34, 39.35], [6.99, 2.89, 38.98], [6.25, 6.05, 38.58], [8.74, 2.13, 38.15], [8.0, 5.3, 37.75], [6.65, 3.83, 37.33], [5.31, 5.31, 36.9], [4.56, 7.0, 36.5], [7.05, 6.05, 36.07], [6.31, 2.88, 35.67], [4.96, 4.36, 35.25], [8.31, 5.32, 34.82], [7.57, 3.62, 34.42], [5.37, 7.0, 33.99], [4.63, 5.3, 33.59], [7.97, 1.4, 33.17], [6.63, 2.87, 32.74], [5.88, 4.57, 32.34], [8.37, 3.62, 31.91], [7.65, 5.33, 31.48], [6.29, 1.9, 31.13], [4.95, 5.3, 30.69], [8.89, 1.25, 30.25], [6.72, 4.57, 29.82], [5.92, 2.88, 29.52], [4.55, 6.29, 29.11], [7.93, 5.31, 28.46], [7.11, 2.09, 28.31], [4.99, 3.61, 27.75], [0.04, 3.31, 27.16], [7.75, 4.16, 26.84], [6.42, 2.85, 26.7], [5.17, 5.82, 26.05], [4.2, 1.43, 44.5], [3.59, 2.92, 43.75], [2.23, 9.02, 43.63], [0.64, 3.17, 43.27], [0.38, 1.36, 42.95], [2.85, 2.1, 42.17], [2.01, 0.45, 42.03], [0.65, 3.92, 41.49], [3.99, 2.87, 40.92], [3.27, 9.46, 40.69], [1.04, 1.2, 40.23], [0.32, 2.89, 39.85], [3.65, 1.9, 39.35], [2.3, 0.46, 38.98], [1.55, 3.62, 38.58], [4.05, 9.44, 38.15], [3.31, 2.87, 37.75], [1.96, 1.4, 37.33], [0.62, 2.87, 36.9], [9.25, 4.57, 36.5], [2.36, 3.62, 36.07], [1.62, 0.45, 35.67], [0.27, 1.93, 35.25], [3.62, 2.89, 34.82], [2.87, 1.19, 34.42], [0.68, 4.57, 33.99], [9.32, 2.87, 33.59], [3.28, 8.7, 33.17], [1.94, 0.44, 32.74], [1.19, 2.14, 32.34], [3.68, 1.18, 31.91], [2.94, 2.88, 31.52], [1.58, 9.2, 31.15], [0.24, 2.94, 30.63], [4.18, 8.49, 30.25], [1.97, 2.15, 29.82], [1.21, 0.44, 29.61], [0.0, 3.99, 28.94], [3.26, 2.75, 28.51], [2.36, 9.45, 28.35], [0.22, 1.51, 27.43], [4.65, 0.62, 27.32], [3.09, 1.68, 26.88], [1.66, 0.54, 26.78], [0.95, 4.28, 25.87], [4.2, 6.3, 44.5], [3.59, 7.79, 43.75], [2.23, 4.15, 43.63], [0.64, 8.03, 43.27], [0.38, 6.22, 42.95], [2.85, 6.97, 42.17], [2.01, 5.32, 42.03], [0.65, 8.79, 41.49], [3.99, 7.74, 40.92], [3.27, 4.59, 40.69], [1.04, 6.07, 40.23], [0.32, 7.76, 39.85], [3.65, 6.77, 39.35], [2.3, 5.32, 38.98], [1.55, 8.49, 38.58], [4.05, 4.57, 38.15], [3.31, 7.73, 37.75], [1.96, 6.26, 37.33], [0.62, 7.74, 36.9], [9.25, 9.44, 36.5], [2.36, 8.48, 36.07], [1.62, 5.32, 35.67], [0.27, 6.79, 35.25], [3.62, 7.76, 34.82], [2.87, 6.05, 34.42], [0.68, 9.44, 33.99], [9.32, 7.73, 33.59], [3.28, 3.83, 33.17], [1.94, 5.31, 32.74], [1.19, 7.0, 32.34], [3.68, 6.05, 31.91], [2.93, 7.74, 31.52], [1.6, 4.37, 31.09], [0.22, 7.73, 30.64], [4.22, 3.6, 30.3], [1.94, 7.01, 29.82], [1.38, 5.28, 29.42], [9.25, 8.83, 29.02], [3.22, 7.83, 28.57], [2.54, 4.43, 28.2], [0.11, 6.34, 27.46], [4.16, 5.32, 27.53], [2.89, 6.72, 27.12], [1.48, 6.06, 26.2], [0.92, 8.82, 26.03]], "largest_force_eV_per_A": 0.058}, "run_times": ["structure search with the learned potential PET-MAD and D3 (228 atoms): 671 s on 16 vCPUs (Intel Xeon).", "r²SCAN+rVV10 potentials and edges of a bulk crystal in our DFT code, 2 runs (4 to 10 atoms): 5 s each on 16 vCPUs (AMD EPYC).", "HSE06 band edges of a bulk crystal in our DFT code, 2 runs (4 to 10 atoms): 7 to 9 s each on 16 vCPUs (AMD EPYC).", "r²SCAN+rVV10 relaxation of a slab in our DFT code, 3 runs (48 to 228 atoms): 62 to 1,661 s each on 16 vCPUs (Intel Xeon).", "r²SCAN+rVV10 single point of a slab in our DFT code, 3 runs (48 to 228 atoms): 26 to 328 s each on 16 vCPUs (Intel Xeon)."]}